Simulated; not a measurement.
{"series": "O replaced by 2 Br (3/4 for each (1×1) cell), on bare (001) faces of the class: oxide", "what_changes": "the material, and with it the slab's cell and thickness", "about": "These values are gathered from the members' own records, and the series may have further members that aren't given here. A pair of members is compared in the methods that have both. The methods disagree on it if two put it in opposite orders, each by more than any stated margin, and it's otherwise too close to tell if one is within that margin. Signs are counted likewise. A percentage is null where the mean size is within the margin. Agreement between methods doesn't show that they're right.", "quantities": [{"quantity": "the mean energy of O(surface) + 2 HBr(g) → 2 Br(surface) + H₂O(g), in eV", "methods_and_checks": ["r²SCAN+rVV10, on the lowest structures that a search on learned potentials and DFT's relaxations found. A mean or a change counts from the starting surface. RPBE, rev-vdW-DF2 and HSE06 are single points on the r²SCAN+rVV10 structures and lattice, and of those only rev-vdW-DF2 has dispersion. The cell keeps the untreated lattice, so a modified layer can be strained. Energies have no zero-point, thermal or spin–orbit terms, and none is a barrier. These values haven't been checked against measurements. The starting surface is a rearranged form, which a search with nothing added found below the surface as it was first made."], "members": [{"member": "a rearranged form of bare monoclinic HfO₂(001), at 2.8 per nm²", "note": "Back bonds broken in the cell, besides those of the atoms that were exchanged: 4. Added atoms that lie beneath a neighbour: 0. Atoms other than H, N, O, S and halogens that lie over 1.2 Å from the starting places that they best match: 1 Hf (up to 1.8 Å). New bonds among the surface's own atoms: 3 Hf–O. These changes count from the rearranged start. Of the back bonds of the surface as it was first made it breaks fewer (2), so some may only undo that rearrangement.", "r²SCAN+rVV10": -1.96, "RPBE": -0.91, "rev-vdW-DF2": -1.66, "HSE06": -1.56}, {"member": "a rearranged form of bare monoclinic ZrO₂(001), at 2.8 per nm²", "note": "Back bonds broken in the cell, besides those of the atoms that were exchanged: 4. Added atoms that lie beneath a neighbour: 0. Atoms other than H, N, O, S and halogens that lie over 1.2 Å from the starting places that they best match: 1 Zr (up to 1.8 Å). New bonds among the surface's own atoms: 3 Zr–O. These changes count from the rearranged start. Of the back bonds of the surface as it was first made it breaks fewer (2), so some may only undo that rearrangement.", "r²SCAN+rVV10": -1.97, "RPBE": -0.92, "rev-vdW-DF2": -1.67, "HSE06": -1.56}], "agreement": {"margin": 0.03, "all methods": {"on_each_member's_sign": {"agree": 2, "disagree": 0}, "on_each_pair's_order": {"agree": 0, "disagree": 0, "too_close_to_tell": 1}}, "RPBE against r²SCAN+rVV10": {"on_each_member's_sign": {"agree": 2, "disagree": 0}, "on_each_pair's_order": {"agree": 0, "disagree": 0, "too_close_to_tell": 1}, "mean_difference": 1.05, "mean_absolute_difference_as_percent_of_the_mean_size": 53.4, "mean_absolute_difference_in_changes_between_members_as_percent_of_their_mean_size": null}, "rev-vdW-DF2 against r²SCAN+rVV10": {"on_each_member's_sign": {"agree": 2, "disagree": 0}, "on_each_pair's_order": {"agree": 0, "disagree": 0, "too_close_to_tell": 1}, "mean_difference": 0.3, "mean_absolute_difference_as_percent_of_the_mean_size": 15.3, "mean_absolute_difference_in_changes_between_members_as_percent_of_their_mean_size": null}, "HSE06 against r²SCAN+rVV10": {"on_each_member's_sign": {"agree": 2, "disagree": 0}, "on_each_pair's_order": {"agree": 0, "disagree": 0, "too_close_to_tell": 1}, "mean_difference": 0.405, "mean_absolute_difference_as_percent_of_the_mean_size": 20.6, "mean_absolute_difference_in_changes_between_members_as_percent_of_their_mean_size": null}}}, {"quantity": "the rise of the vacuum level over the slab's inside, in eV", "methods_and_checks": ["r²SCAN+rVV10, on the lowest structures that a search on learned potentials and DFT's relaxations found. A mean or a change counts from the starting surface. RPBE, rev-vdW-DF2 and HSE06 are single points on the r²SCAN+rVV10 structures and lattice, and of those only rev-vdW-DF2 has dispersion. The cell keeps the untreated lattice, so a modified layer can be strained. Energies have no zero-point, thermal or spin–orbit terms, and none is a barrier. These values haven't been checked against measurements. The starting surface is a rearranged form, which a search with nothing added found below the surface as it was first made. A rebuilt layer's shift of levels depends on the structure that its search ended in, which all the methods share. In 76 such layers a second search moved it by a mean 22% (0.24 eV) in r²SCAN+rVV10, and by up to 2 eV, with a change of sign. It moved 78 plain overlayers' shifts by a mean 4%, and seven of those by 0.05 to 0.5 eV."], "members": [{"member": "a rearranged form of bare monoclinic HfO₂(001), at 2.8 per nm²", "r²SCAN+rVV10": 0.09, "RPBE": 0.13, "rev-vdW-DF2": 0.03, "HSE06": 0.05}, {"member": "a rearranged form of bare monoclinic ZrO₂(001), at 2.8 per nm²", "r²SCAN+rVV10": 0.29, "RPBE": 0.32, "rev-vdW-DF2": 0.21, "HSE06": 0.24}], "agreement": {"margin": 0.03, "all methods": {"on_each_member's_sign": {"agree": 1, "disagree": 0, "too_close_to_tell": 1}, "on_each_pair's_order": {"agree": 1, "disagree": 0}}, "RPBE against r²SCAN+rVV10": {"on_each_member's_sign": {"agree": 2, "disagree": 0}, "on_each_pair's_order": {"agree": 1, "disagree": 0}, "mean_difference": 0.035, "mean_absolute_difference_as_percent_of_the_mean_size": 18.4, "mean_absolute_difference_in_changes_between_members_as_percent_of_their_mean_size": 5.0}, "rev-vdW-DF2 against r²SCAN+rVV10": {"on_each_member's_sign": {"agree": 1, "disagree": 0, "too_close_to_tell": 1}, "on_each_pair's_order": {"agree": 1, "disagree": 0}, "mean_difference": -0.07, "mean_absolute_difference_as_percent_of_the_mean_size": 36.8, "mean_absolute_difference_in_changes_between_members_as_percent_of_their_mean_size": 10.0}, "HSE06 against r²SCAN+rVV10": {"on_each_member's_sign": {"agree": 2, "disagree": 0}, "on_each_pair's_order": {"agree": 1, "disagree": 0}, "mean_difference": -0.045, "mean_absolute_difference_as_percent_of_the_mean_size": 23.7, "mean_absolute_difference_in_changes_between_members_as_percent_of_their_mean_size": 5.0}}}]}